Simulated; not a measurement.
{"series": "Tensile strength of the Σ3 (111)[1-10] symmetric tilt boundary of W (bcc) with guests, at 5.7 atoms per nm²", "what_changes": "the guest", "about": "These values are gathered from the members' own records, and the series may have further members that aren't given here. A pair of members is compared in the methods that have both. The methods disagree on it if two put it in opposite orders, each by more than any stated margin, and it's otherwise too close to tell if one is within that margin. Signs are counted likewise. A percentage is null where the mean size is within the margin. Agreement between methods doesn't show that they're right.", "quantities": [{"quantity": "the ideal tensile strength, in GPa", "methods_and_checks": ["Plane-wave PAW DFT in VASP 6.6.1 (our patched build, which its runs name), at 0 K, without vibrations or spin–orbit coupling. A periodic bicrystal is stretched along its boundaries' normal, with its width held at the bulk's and no shear strain, and its atoms are relaxed at each step. The strength is the highest normal stress on that path. r²SCAN, PBEsol and RPBE each have a path of their own, on their own lattice and with their own random shaking. The cell is too small for a crack or a dislocation to start locally, so this is an ideal strength, far above a real one. In our tests, other shaking and a finer k-mesh changed 15 strengths of six boundaries by a median 2%, but one by over 10% (Cu with Bi), and moved Cu's stresses before the peak by up to 9% of its strength, and Al's by about 5%. Merely rerunning an Ir boundary that rearranges changed its strength by up to 12%. Doubling the cell's narrow side lowered the strength of Mo's Σ5 (310) by 11%, and made the Σ3 (111) of Mo and W give way sooner too, but didn't change that of NiAl's Σ5 (310). A second code, our DFT code, with the unstretched cell's height and shear relaxed, gave seven r²SCAN strengths from 5% lower to 0.5% higher. This sort passed its lab check, of the sign of a guest's effect in metals, but with no margin. By the median of two or three boundaries, r²SCAN had the right sign for 36 of 37 pairs of guest and metal that mechanical tests find embrittled, and for 4 of 6 that they find strengthened. Three of those six changes are within 2% of zero, and it wrongly has Th weaken Ir by about 30%. Two more pairs had too few values. Most of the measurements are loose, and the strengths' sizes are unchecked."], "members": [{"member": "B as an interstitial", "r²SCAN": 44.8, "PBEsol": 44.2, "RPBE": 41.3}, {"member": "C as an interstitial", "note": "In r²SCAN, PBEsol and RPBE, the boundary with C gave way in part before its highest stress, so that is a rearranged structure's, and may depend much on the steps and the shaking.", "r²SCAN": 47.2, "PBEsol": 49.2, "RPBE": 43.4}, {"member": "O as an interstitial", "note": "At its highest point in RPBE the fixed cell also bears a shear stress, of up to 17% of its strength, so grains that were free to slide might give another value. In r²SCAN, PBEsol and RPBE, the boundary with O has a step that didn't converge, so its highest stress is less sure. In r²SCAN, PBEsol and RPBE, the boundary with O had parted by its highest stress, with no bond left between the grains' own atoms, so that stress is what the guest's own bonds bear across the gap, and not what the intact boundary bore.", "r²SCAN": 35.4, "PBEsol": 35.0, "RPBE": 30.0}, {"member": "P as an interstitial", "note": "In r²SCAN, the boundary with P has a step that didn't converge, so its highest stress is less sure. In r²SCAN, the boundary with P had parted by its highest stress, with no bond left between the grains' own atoms, so that stress is what the guest's own bonds bear across the gap, and not what the intact boundary bore. In PBEsol and RPBE, the boundary with P left its starting form before its highest stress, as neighbours slid by over 1 Å, so that is a rearranged structure's.", "r²SCAN": 30.7}]}, {"quantity": "its change from that of the clean boundary, in per cent", "methods_and_checks": ["Plane-wave PAW DFT in VASP 6.6.1 (our patched build, which its runs name), at 0 K, without vibrations or spin–orbit coupling. A periodic bicrystal is stretched along its boundaries' normal, with its width held at the bulk's and no shear strain, and its atoms are relaxed at each step. The strength is the highest normal stress on that path. r²SCAN, PBEsol and RPBE each have a path of their own, on their own lattice and with their own random shaking. The cell is too small for a crack or a dislocation to start locally, so this is an ideal strength, far above a real one. In our tests, other shaking and a finer k-mesh changed 15 strengths of six boundaries by a median 2%, but one by over 10% (Cu with Bi), and moved Cu's stresses before the peak by up to 9% of its strength, and Al's by about 5%. Merely rerunning an Ir boundary that rearranges changed its strength by up to 12%. Doubling the cell's narrow side lowered the strength of Mo's Σ5 (310) by 11%, and made the Σ3 (111) of Mo and W give way sooner too, but didn't change that of NiAl's Σ5 (310). A second code, our DFT code, with the unstretched cell's height and shear relaxed, gave seven r²SCAN strengths from 5% lower to 0.5% higher. This sort passed its lab check, of the sign of a guest's effect in metals, but with no margin. By the median of two or three boundaries, r²SCAN had the right sign for 36 of 37 pairs of guest and metal that mechanical tests find embrittled, and for 4 of 6 that they find strengthened. Three of those six changes are within 2% of zero, and it wrongly has Th weaken Ir by about 30%. Two more pairs had too few values. Most of the measurements are loose, and the strengths' sizes are unchecked."], "members": [{"member": "B as an interstitial", "r²SCAN": -3.8, "PBEsol": -6.2, "RPBE": -1.6}, {"member": "C as an interstitial", "note": "In r²SCAN, PBEsol and RPBE, the boundary with C gave way in part before its highest stress, so that is a rearranged structure's, and may depend much on the steps and the shaking.", "r²SCAN": 1.4, "PBEsol": 4.3, "RPBE": 2.8}, {"member": "O as an interstitial", "note": "At its highest point in RPBE the fixed cell also bears a shear stress, of up to 17% of its strength, so grains that were free to slide might give another value. In r²SCAN, PBEsol and RPBE, the boundary with O has a step that didn't converge, so its highest stress is less sure. In r²SCAN, PBEsol and RPBE, the boundary with O had parted by its highest stress, with no bond left between the grains' own atoms, so that stress is what the guest's own bonds bear across the gap, and not what the intact boundary bore.", "r²SCAN": -24.0, "PBEsol": -25.7, "RPBE": -29.0}, {"member": "P as an interstitial", "note": "In r²SCAN, the boundary with P has a step that didn't converge, so its highest stress is less sure. In r²SCAN, the boundary with P had parted by its highest stress, with no bond left between the grains' own atoms, so that stress is what the guest's own bonds bear across the gap, and not what the intact boundary bore. In PBEsol and RPBE, the boundary with P left its starting form before its highest stress, as neighbours slid by over 1 Å, so that is a rearranged structure's.", "r²SCAN": -34.1}]}]}